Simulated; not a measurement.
{"formula": "Rb2BaP4O12", "space_group": "I-4", "property": "effective masses", "method": {"name": "r²SCAN without spin–orbit coupling or phonons, as the bare bands' conductivity masses, averaged over each edge's carriers at 300 K", "program": "The DFT code and BoltzTraP2 26.3.1", "known_error": "We have no test on bands as narrow as its holes', whose masses depend strongly on the functional, and whose real carriers often hop as small polarons, while in our tests the electrons' masses of 12 semiconductors were 8% off HSE06's."}, "notes": ["A carrier's mass is the harmonic mean over directions.", "The distance to the next band is the least at one k-point, among the states within 0.1 eV of the edge.", "A density-of-states mass gives the effective density of states at 300 K, and can lie under the conductivity mass where a band isn't parabolic.", "Coordinates of k are in the reciprocal axes of the conventional cell.", "The remaining notes are on the crystal's structure and ground state.", "The gap in r²SCAN is typically 20 to 30% too narrow, by our tests."], "structure": {"cell": {"a": 7.71, "c": 10.694}, "sites": [["Rb", "4e", 0, 0, 0.1735], ["Ba", "2c", 0, 0.5, 0.25], ["P", "8g", 0.1554, 0.2131, 0.5305], ["O", "8g", 0.0494, 0.8088, 0.5604], ["O", "8g", 0.1286, 0.6892, 0.0445], ["O", "8g", 0.189, 0.7578, 0.3463]], "relaxed_in": "r²SCAN", "starting_structure": "a guess, made by putting other elements into another crystal's structure, and relaxing or resizing it with learned potentials"}, "values": {"electron_mass_mₑ": 0.53, "electron_masses_by_direction_mₑ": {"in the ab plane": 0.52, "along c": 0.55}, "electron_density_of_states_mass_mₑ": 0.53, "effective_density_of_conduction_states_at_300_K_per_cm3": 9.5e+18, "conduction_bottom_at": "Γ", "distance_to_the_next_conduction_band_eV": 1.34, "hole_mass_mₑ": 33, "hole_masses_by_direction_mₑ": {"in the ab plane": 32, "along c": 36}, "hole_density_of_states_mass_mₑ": 29, "effective_density_of_valence_states_at_300_K_per_cm3": 4e+21, "valence_top_at": "near k = (0.32, 0, 0)", "distance_to_the_next_valence_band_eV": 0.0}, "ground_state": {"method": "r²SCAN", "program": "dft", "energy_above_hull_meV_per_atom": 0, "magnetic_order": "none"}, "notes_on_the_results": {"notes": ["The valence band comes within 0.02 eV of its top at Γ too."]}, "run_times": {"this_property": ["r²SCAN single point with band energies, 2 runs (19 atoms, 3×3×3 k-mesh): 12 s (bands at 1 k-point) and 30 s (bands at 32 k-points) on 4 vCPUs (Intel Xeon).", "r²SCAN single point with band energies, 4 runs (19 atoms, 3×3×3 k-mesh): from 10 s (bands at 75 k-points) to 44 s (bands at 320 k-points) on 16 vCPUs, summing to 95 s.", "BoltzTraP2, band interpolation and Boltzmann transport (19 atoms, 9 bands, 251 irreducible k-points): 7 s on 4 vCPUs (AMD EPYC).", "Together these used 29 vCPU-minutes."]}}